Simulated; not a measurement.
{"reaction": "ZrCl4 + Al(C2H5)3 → Zr(C2H5)Cl3 + Al(C2H5)2Cl", "what": "Exchange of ligands in the gas: Cl on Zr changes places with C2H5 on the Al of Al(C2H5)3.", "about": "One reaction of two uncharged molecules in the gas. The first is a precursor for atomic layer or chemical vapour deposition, a fragment of one or the product of its earlier exchanges, and the other a co-reactant, etchant, by-product or radical that it may meet. Such reactions run where doses overlap, and are only analogues of those on a surface. The reaction was listed by rule, so the same pair may react faster in another way, and its molecules may never have been made. Each is taken as a monomer, though some, such as BH3 and many of Al's, dimerise. Formulas show which atoms are joined, and no multiple bonds.", "method": {"program": "PySCF 2.15.1, in Gaussian basis sets with density fitting. Elements beyond Kr have scalar-relativistic core potentials, and lighter ones no relativity.", "search": "The learned potential OrbMol-v2 searched each molecule's shapes, conformers and spins. It sought the path from random guesses with the bonds half made, and by drawing the free molecules together, and followed each saddle down on both sides. Isomers of one complex are taken to interconvert freely.", "structures": "The lowest few forms of each molecule and the lowest path's saddles were relaxed in ωB97X-D3(BJ), in def2-TZVP with def2-SVP on C and H. So were that path's intermediates, and the reactants' complex and the deepest one where the potential binds them by over 34 kJ/mol, in one whole spin. That functional also gave the harmonic vibrations (by finite differences), the dipoles, the Mayer bond orders and the Hirshfeld charges, whose free atoms are spherical, spin-restricted Hartree–Fock ones.", "energies": "Single points on those structures in def2-TZVPD, with no counterpoise correction. ωB97M-V is the main method, and each molecule has the spin that is lowest in it. Open shells are unrestricted, and so is a singlet saddle, pair's complex or molecule with a partly filled d shell, where ωB97X-D3(BJ) finds that lower. Those states were tested for stability only in that functional, from which the others start. The d⁰ molecules of Cr, Ru and Os were tested too, unless a doubt says otherwise, but are taken as open shells only where all four functionals prefer that by 8 kJ/mol or more, since exact exchange favours it. Other singlet molecules are restricted and untested. r²SCAN has no exact exchange, and usually puts barriers too low. Spin–orbit coupling is left out, but for the levels of free O, OH and halogen atoms, which are from separate first-order PBE0 runs in our DFT code.", "CCSD(T)": "On restricted Hartree–Fock orbitals with a frozen core, in def2-TZVPP, plus MP2's change on going to def2-QZVPP. It isn't extrapolated to a complete basis. Transition metals' outer s and p shells, and the d shells of Ga to Br and In to I, are correlated in these valence bases with no counterpoise correction, which overbinds their saddles and complexes (by up to 26 kJ/mol, or 39%, in a few tests in MP2).", "thermal_terms": "Ideal gases at 1 bar, of rigid rotors with unscaled harmonic vibrations, each in one conformer. The entropy of modes under about 100 cm⁻¹ is damped by Grimme's formula. All the methods share these terms.", "rates": "Transition-state theory from the free reactants over each saddle, with Eckart's tunnelling. That is in series with their meeting, as hard spheres 5 Å across, and with the products' parting, by detailed balance with such a meeting (or for a single product, with its falling apart at kT/h). They're forward rates, in the limit of high pressure, with any complex in a steady state. An error of 10 kJ/mol changes one eightfold at 300 °C. The shared entropies' error can be tenfold too, and isn't in the spread."}, "known_errors": ["Against measurements on small molecules, ωB97M-V missed three of our five marks. Its reaction enthalpies are off by 7 kJ/mol on average (8%) in 27 cases with no transition metal, which passed, and by 20 (24%) in 14 with one, which missed. Its 16 rates of abstraction are off threefold on average, which passed. Its 12 other rates are off twentyfold, and their changes between like cases by 106%, which missed. The worst are its only two of transition metals: Ti(NMe2)4 with NH3 is ten million times too slow, for no known reason, and Fe(CO)4 with H2, which changes spin, 20,000 times too fast. Its 20 activation energies are off by 7 kJ/mol (42%), which missed. In that order CCSD(T), which lacks that Ti case, is off by 6%, 16%, elevenfold, eightfold and 21%. Four more cases have no calculated rate. Nearly all the rates are of silanes and germanes, and none is of Mo, W, Ru, Rh or Ir, nor of an exchange between centres, a silylation, an addition to an oxo or a transfer of O.", "In 47 random cases with a rate, most of them small, a separate search from other random starts gave one over ten times higher in 1 (2%), by 300,000 times, and over ten times lower in 2.", "DFT refines only the potential's lowest saddle for a stage, unless that fails. "], "molecules": {"ZrCl4": {"spin": "singlet", "reacting_bonds": ["Zr–Cl 2.31 Å, order 1.12"], "charges_e": ["Zr +0.63"], "dipole_D": 0.01, "symmetry_number": 12}, "Al(C2H5)3": {"spin": "singlet", "reacting_bonds": ["Al–C 1.96 Å, order 1.03"], "charges_e": ["Al +0.57"], "dipole_D": 0.0, "symmetry_number": 3}, "Zr(C2H5)Cl3": {"spin": "singlet", "reacting_bonds": ["Zr–C 2.15 Å, order 1.04"], "charges_e": ["Zr +0.61"], "dipole_D": 2.81, "symmetry_number": 1}, "Al(C2H5)2Cl": {"spin": "singlet", "reacting_bonds": ["Al–Cl 2.11 Å, order 1.14"], "charges_e": ["Al +0.56"], "dipole_D": 2.16, "symmetry_number": 2}}, "reaction_enthalpy_at_298_K_kJ_mol": {"ωB97M-V": 3.6, "PW6B95-D3(BJ)": 4.8, "PBE0-D3(BJ)": 6.1, "r²SCAN-D4": 6.8, "CCSD(T)": 5.2, "range": "3.2 kJ/mol, of values near zero", "signs": "agree"}, "of_which_zero_point_kJ_mol": -0.7, "reaction_entropy_at_298_K_J_mol_K": 22.1, "ωB97M-V_reaction_free_energy_at_1_bar_kJ_mol": {"100 °C": -4.8, "200 °C": -7.3, "300 °C": -9.9, "400 °C": -12.5}, "paths": [{"whole_spin": "singlet", "tries": 100, "path": "The lowest found. A lower one may exist.", "stages": [{"no_barrier": "On the potential the free reactants can fall together into an intermediate with both the old and the new bonds with no barrier. ωB97X-D3(BJ) single points at 20 places on that approach, from +3 to -103 kJ/mol over those molecules in their lowest spins, show none over 4 kJ/mol, though one between two of them wouldn't show, and that functional and basis tend to bind more than ωB97M-V does."}, {"no_barrier": "On the potential the free products can fall together into an intermediate with both the old and the new bonds with no barrier. ωB97X-D3(BJ) single points at 17 places on that approach, from +4 to -109 kJ/mol over those molecules in their lowest spins, show none over 4 kJ/mol, though one between two of them wouldn't show, and that functional and basis tend to bind more than ωB97M-V does."}], "lowest_complexes_found": [{"what": "an intermediate with both the old and the new bonds", "enthalpy_over_the_free_reactants_at_298_K_kJ_mol": {"ωB97M-V": -87.2, "PW6B95-D3(BJ)": -98.2, "PBE0-D3(BJ)": -90.0, "r²SCAN-D4": -82.5, "range": "15.7 kJ/mol, 18% of their mean size", "signs": "agree"}, "entropy_at_298_K_J_mol_K": -194.4, "parting": ["Zr–Cl 2.62 Å, order 0.51", "Al–C 2.02 Å, order 0.71"], "forming": ["Zr–C 2.57 Å, order 0.41", "Al–Cl 2.24 Å, order 0.72"], "other_bonds_between_the_two": ["Zr–Al 2.74 Å, order 0.18", "Zr–C 2.60 Å, order 0.38"], "charge_on_the_first_reactants_atoms_e": -0.15}, {"what": "the products' complex", "enthalpy_over_the_free_reactants_at_298_K_kJ_mol": {"ωB97M-V": -92.3, "PW6B95-D3(BJ)": -93.2, "PBE0-D3(BJ)": -91.0, "r²SCAN-D4": -86.0, "range": "7.2 kJ/mol, 8% of their mean size", "signs": "agree"}, "entropy_at_298_K_J_mol_K": -161.2, "parting": ["Zr–Cl 2.58 Å, order 0.57", "Al–C 4.29 Å, order 0.00"], "forming": ["Zr–C 2.16 Å, order 1.13", "Al–Cl 2.28 Å, order 0.61"], "other_bonds_between_the_two": ["Cl–Al 2.30 Å, order 0.59"], "charge_on_the_first_reactants_atoms_e": 0.01}]}], "rates": {"no_saddle": "The methods enter only by the reaction's free energy, so their agreement says nothing of the rate's error.", "°C": [100, 200, 300, 400], "log10_rate_constant_cm3_per_molecule_and_s": {"ωB97M-V": [-9.7, -9.6, -9.6, -9.5], "PW6B95-D3(BJ)": [-9.7, -9.6, -9.6, -9.5], "PBE0-D3(BJ)": [-9.8, -9.7, -9.6, -9.5], "r²SCAN-D4": [-9.8, -9.7, -9.6, -9.5], "CCSD(T)": [-9.7, -9.6, -9.6, -9.5], "range": [0.1, 0.1, 0.0, 0.0]}, "ωB97M-V_log10_chance_per_collision": [-0.1, -0.1, -0.1, 0.0], "ωB97M-V_limited_at_300_°C_by": "the reactants' meeting, so this is only a ceiling, and the need to line up can make the real rate far lower"}, "run_times": ["search over shapes, conformers and spins, with the learned potential OrbMol-v2, 4 runs (5 to 22 atoms): 13 to 98 s each on 4 vCPUs (AMD EPYC, Intel Xeon).", "ωB97X-D3(BJ) relaxations and vibrations, and single points in four functionals, in PySCF, 4 runs (5 to 22 atoms): 164 to 856 s each on 8 vCPUs (AMD EPYC).", "search for a reaction's path, with the learned potential OrbMol-v2 (27 atoms): 2,117 s on 16 vCPUs (AMD EPYC).", "ωB97X-D3(BJ) single points along a path, in PySCF, 2 runs (27 atoms): 511 to 703 s each on 16 vCPUs (AMD EPYC).", "ωB97X-D3(BJ) relaxation of a complex, its vibrations, and single points in four functionals, in PySCF, 3 runs (27 atoms): 3,255 to 5,408 s each on 16 vCPUs (AMD EPYC, Intel Xeon).", "CCSD(T) in a triple-zeta basis, and MP2 in that and a quadruple-zeta one, in PySCF (5 atoms): 273 s on 8 vCPUs (AMD EPYC).", "CCSD(T) in a triple-zeta basis, and MP2 in that and a quadruple-zeta one, in PySCF (22 atoms): 1,993 s on 32 vCPUs (AMD EPYC).", "CCSD(T) in a triple-zeta basis, and MP2 in that and a quadruple-zeta one, in PySCF, 2 runs (11 to 16 atoms): 795 to 1,506 s each on 16 vCPUs (AMD EPYC, Intel Xeon)."]}